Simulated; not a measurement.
{"reaction": "Sc(Me-amd)3 + AlH3 → ScH(Me-amd)2 + AlH2(Me-amd)", "what": "Exchange of ligands in the gas: Me-amd on Sc changes places with H on the Al of AlH3.", "abbreviations": {"Me-amd": "N,N'-dimethylacetamidinate, C4H9N2"}, "about": "One reaction of two uncharged molecules in the gas. The first is a precursor for atomic layer or chemical vapour deposition, a fragment of one or the product of its earlier exchanges, and the other a co-reactant, etchant, by-product or radical that it may meet. Such reactions run where doses overlap, and are only analogues of those on a surface. The reaction was listed by rule, so the same pair may react faster in another way, and its molecules may never have been made. Each is taken as a monomer, though some, such as BH3 and many of Al's, dimerise. Formulas show which atoms are joined, and no multiple bonds.", "method": {"program": "PySCF 2.15.1, in Gaussian basis sets with density fitting. Elements beyond Kr have scalar-relativistic core potentials, and lighter ones no relativity.", "search": "The learned potential OrbMol-v2 searched each molecule's shapes, conformers and spins. It sought the path from random guesses with the bonds half made, and by drawing the free molecules together, and followed each saddle down on both sides. Isomers of one complex are taken to interconvert freely.", "structures": "The lowest few forms of each molecule and the lowest path's saddles were relaxed in ωB97X-D3(BJ), in def2-TZVP with def2-SVP on C and H. So were that path's intermediates, and the reactants' complex and the deepest one where the potential binds them by over 34 kJ/mol, in one whole spin. That functional also gave the harmonic vibrations (by finite differences), the dipoles, the Mayer bond orders and the Hirshfeld charges, whose free atoms are spherical, spin-restricted Hartree–Fock ones.", "energies": "Single points on those structures in def2-TZVPD, with no counterpoise correction. ωB97M-V is the main method, and each molecule has the spin that is lowest in it. Open shells are unrestricted, and so is a singlet saddle, pair's complex or molecule with a partly filled d shell, where ωB97X-D3(BJ) finds that lower. Those states were tested for stability only in that functional, from which the others start. The d⁰ molecules of Cr, Ru and Os were tested too, unless a doubt says otherwise, but are taken as open shells only where all four functionals prefer that by 8 kJ/mol or more, since exact exchange favours it. Other singlet molecules are restricted and untested. r²SCAN has no exact exchange, and usually puts barriers too low. Spin–orbit coupling is left out, but for the levels of free O, OH and halogen atoms, which are from separate first-order PBE0 runs in our DFT code.", "thermal_terms": "Ideal gases at 1 bar, of rigid rotors with unscaled harmonic vibrations, each in one conformer. The entropy of modes under about 100 cm⁻¹ is damped by Grimme's formula. All the methods share these terms.", "rates": "Transition-state theory from the free reactants over each saddle, with Eckart's tunnelling. That is in series with their meeting, as hard spheres 5 Å across, and with the products' parting, by detailed balance with such a meeting (or for a single product, with its falling apart at kT/h). They're forward rates, in the limit of high pressure, with any complex in a steady state. An error of 10 kJ/mol changes one eightfold at 300 °C. The shared entropies' error can be tenfold too, and isn't in the spread."}, "known_errors": ["Against measurements on small molecules, ωB97M-V missed three of our five marks. Its reaction enthalpies are off by 7 kJ/mol on average (8%) in 27 cases with no transition metal, which passed, and by 20 (24%) in 14 with one, which missed. Its 16 rates of abstraction are off threefold on average, which passed. Its 12 other rates are off twentyfold, and their changes between like cases by 106%, which missed. The worst are its only two of transition metals: Ti(NMe2)4 with NH3 is ten million times too slow, for no known reason, and Fe(CO)4 with H2, which changes spin, 20,000 times too fast. Its 20 activation energies are off by 7 kJ/mol (42%), which missed. In that order CCSD(T), which lacks that Ti case, is off by 6%, 16%, elevenfold, eightfold and 21%. Four more cases have no calculated rate. Nearly all the rates are of silanes and germanes, and none is of Mo, W, Ru, Rh or Ir, nor of an exchange between centres, a silylation, an addition to an oxo or a transfer of O.", "In 47 random cases with a rate, most of them small, a separate search from other random starts gave one over ten times higher in 1 (2%), by 300,000 times, and over ten times lower in 2.", "DFT refines only the potential's lowest saddle for a stage, unless that fails. "], "molecules": {"Sc(Me-amd)3": {"spin": "singlet", "reacting_bonds": ["Sc–N 2.18 Å, order 0.49; summed over that group's 2 donor atoms, 0.99"], "charges_e": ["Sc +0.50"], "dipole_D": 1.21, "symmetry_number": 3}, "AlH3": {"spin": "singlet", "reacting_bonds": ["Al–H 1.59 Å, order 0.95"], "charges_e": ["Al +0.49"], "dipole_D": 0.0, "symmetry_number": 6}, "ScH(Me-amd)2": {"spin": "singlet", "reacting_bonds": ["Sc–H 1.84 Å, order 0.91"], "charges_e": ["Sc +0.51"], "dipole_D": 3.24, "symmetry_number": 2}, "AlH2(Me-amd)": {"spin": "singlet", "reacting_bonds": ["Al–N 1.93 Å, order 0.66; summed over that group's 2 donor atoms, 1.31"], "charges_e": ["Al +0.39"], "dipole_D": 4.77, "symmetry_number": 2}}, "reaction_enthalpy_at_298_K_kJ_mol": {"ωB97M-V": -7.1, "PW6B95-D3(BJ)": -12.7, "PBE0-D3(BJ)": -11.8, "r²SCAN-D4": -9.9, "range": "5.6 kJ/mol, 54% of their mean size", "signs": "agree"}, "of_which_zero_point_kJ_mol": 4.4, "reaction_entropy_at_298_K_J_mol_K": 34.6, "ωB97M-V_reaction_free_energy_at_1_bar_kJ_mol": {"100 °C": -20.7, "200 °C": -25.2, "300 °C": -29.8, "400 °C": -34.6}, "paths": [{"whole_spin": "singlet", "tries": 100, "path": "The lowest found. A lower one may exist.", "stages": [{"no_barrier": "On the potential the free reactants can fall together into an intermediate with both the old and the new bonds with no barrier. ωB97X-D3(BJ) single points at 25 places on that approach, from +9 to -183 kJ/mol over those molecules in their lowest spins, show none over 4 kJ/mol, though one between two of them wouldn't show, and that functional and basis tend to bind more than ωB97M-V does."}, {"no_barrier": "On the potential the free products can fall together into an intermediate with both the old and the new bonds with no barrier. ωB97X-D3(BJ) single points at 27 places on that approach, from +6 to -181 kJ/mol over those molecules in their lowest spins, show none over 4 kJ/mol, though one between two of them wouldn't show, and that functional and basis tend to bind more than ωB97M-V does."}], "lowest_complexes_found": [{"what": "an intermediate with both the old and the new bonds", "enthalpy_over_the_free_reactants_at_298_K_kJ_mol": {"ωB97M-V": -164.7, "PW6B95-D3(BJ)": -171.9, "PBE0-D3(BJ)": -166.1, "r²SCAN-D4": -168.4, "range": "7.2 kJ/mol, 4% of their mean size", "signs": "agree"}, "entropy_at_298_K_J_mol_K": -173.4, "parting": ["Sc–N 2.21 Å, order 0.45; summed over that group's 2 donor atoms, 0.68", "Al–H 1.64 Å, order 0.66"], "forming": ["Sc–H 2.08 Å, order 0.29", "Al–N 1.94 Å, order 0.63"], "other_bonds_between_the_two": ["Sc–Al 2.98 Å, order 0.17"], "charge_on_the_first_reactants_atoms_e": 0.22}]}], "rates": {"no_saddle": "The methods enter only by the reaction's free energy, so their agreement says nothing of the rate's error.", "°C": [100, 200, 300, 400], "log10_rate_constant_cm3_per_molecule_and_s": {"hard spheres": [-9.4, -9.3, -9.3, -9.2]}, "ωB97M-V_log10_chance_per_collision": [0.0, 0.0, 0.0, 0.0], "ωB97M-V_limited_at_300_°C_by": "the reactants' meeting, so this is only a ceiling, and the need to line up can make the real rate far lower"}, "doubts": ["Some of these results are doubtful; see the notes after them."], "notes_on_the_results": {"doubts": ["At 100 °C and 1 bar a complex's free energy in ωB97M-V is 80 kJ/mol under both the free reactants' and the products'. So once collisions have cooled it the pair can be held there, and the products may come far more slowly than this rate, which counts only free reactants."]}, "run_times": ["search over shapes, conformers and spins, with the learned potential OrbMol-v2, 2 runs (32 to 46 atoms): 127 to 242 s each on 16 vCPUs (AMD EPYC).", "ωB97X-D3(BJ) relaxations and vibrations, and single points in four functionals, in PySCF (46 atoms): 16,553 s on 32 vCPUs (AMD EPYC).", "search over shapes, conformers and spins, with the learned potential OrbMol-v2, 2 runs (4 to 18 atoms): 13 to 59 s each on 4 vCPUs (AMD EPYC, Intel Xeon).", "ωB97X-D3(BJ) relaxations and vibrations, and single points in four functionals, in PySCF (4 atoms): 15 s on 4 vCPUs (AMD EPYC).", "ωB97X-D3(BJ) relaxations and vibrations, and single points in four functionals, in PySCF (32 atoms): 3,937 s on 16 vCPUs (AMD EPYC).", "ωB97X-D3(BJ) relaxations and vibrations, and single points in four functionals, in PySCF (18 atoms): 663 s on 8 vCPUs (AMD EPYC).", "search for a reaction's path, with the learned potential OrbMol-v2 (50 atoms): 5,277 s on 16 vCPUs (AMD EPYC).", "ωB97X-D3(BJ) single points along a path, in PySCF, 2 runs (50 atoms): 1,823 to 2,448 s each on 32 vCPUs (Intel Xeon).", "ωB97X-D3(BJ) relaxation of a complex, its vibrations, and single points in four functionals, in PySCF, 2 runs (50 atoms): 17,775 to 27,101 s each on 32 vCPUs (AMD EPYC)."]}